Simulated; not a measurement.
{"material": "F-43m BP(110) on F-43m CdSe(110)", "family": "junctions of semiconductors and insulators", "design": {"substrate": "CdSe F-43m", "film": "BP", "fit": 1}, "method": "One abrupt interface between two stoichiometric slabs in vacuum, at 0 K, with the film strained to the substrate. Indices are on the axes of each space group's standard setting. Each crystal was relaxed beforehand in r²SCAN+rVV10 in VASP. The learned potential PET-MAD ranked its faces and endings, and with D3 chose the arrangement, and but for magnetic metals and some other magnets set the film's thinning and inner displacements and each slab's far face, which DFT holds as they are. r²SCAN+rVV10 in our DFT code (PAW, 480 eV, dipole correction) relaxed up to 6 Å on each side of the interface, and the same atoms of each slab alone, for up to three pairs of endings. The values are those of the pair with the highest work of separation less the cost of its two cuts, which is the potential's less what the bare slabs gain in DFT. Band edges are those of the unstrained bulk crystals in HSE06, plus any spin–orbit shift from r²SCAN in VASP, lined up by the atoms' potentials in each slab's middle, and followed to the interface along any field there.", "check_against_measurements": {"summary": "The valence offsets were compared with published measurements on 103 pairs, whatever face was measured, and the conduction offsets on 40, many of them derived from measured gaps. They were 0.91 and 0.93 eV off (root mean square). Half of the valence offsets were within 0.38 eV, but 19 missed by over 1 eV, and the worst by 3.9 eV. Sorted afterwards, those with a face that is said to be made neutral by a partly filled plane, or with a warning of a field, did no better than predicting no change, and those with a gap of over 6 eV were about 1.2 eV off. The work and the dipole are unchecked. About a fifth of the library was added after this comparison: most of its magnets, ordered alloys and semimetals, every crystal of over 24 atoms, and those with Pr, Nd or a noble gas.", "properties": {"valence offset": {"bar": "missed, with a mean error in a change of 0.92 eV, against a bar of 0.35 and 1.76 for predicting no change", "least_change_taken_as_resolved": "0.95 eV"}, "conduction offset": {"bar": "missed, with a mean error in a change of 0.70 eV, against a bar of 0.35 and 1.42 for predicting no change", "least_change_taken_as_resolved": "0.95 eV"}}}, "known_limit": "Our DFT code often warns that a k-mesh, which is shifted off Γ, lacks the crystal's symmetry. For 107 bulk crystals with that warning, the HSE06 gaps were within 0.1 eV of VASP's. Its effect on the slabs is untested.", "warnings": ["Nothing tests how far the two crystals would react in time, or whether this interface could be grown. Other faces, endings or oxygen contents can give very different values."], "caution": "Some of these results are doubtful; see the notes after them.", "substrate": {"formula": "CdSe", "space_group": "F-43m", "lattice_lengths_A": [6.111, 6.111, 6.111], "face": "(110)", "cells_in_the_ending": 1, "outer_planes_before_relaxing": "CdSe, CdSe at 2.2 Å", "on_the_relaxed_bare_face": "each element's outermost atom lies at a depth of 0.0 Å for Se and 0.7 Å for Cd", "hse06_gap_eV": 1.39, "r2scan_rvv10_gap_without_spin_orbit_coupling_eV": 1.01, "spin_orbit_coupling_included": true, "bare_ionisation_energy_eV": 6.18, "bare_electron_affinity_eV": 4.79}, "film": {"formula": "BP", "space_group": "F-43m", "lattice_lengths_A": [4.527, 4.527, 4.527], "face": "(110)", "cells_in_the_ending": 1, "outer_planes_before_relaxing": "BP, BP at 1.6 Å", "on_the_relaxed_bare_face": "each element's outermost atom lies at a depth of 0.0 Å for P and 0.5 Å for B", "note": "The lattice lengths are the unstrained crystal's, and the bare levels the strained film's.", "hse06_gap_eV": 1.95, "r2scan_rvv10_gap_without_spin_orbit_coupling_eV": 1.38, "spin_orbit_coupling_included": false, "bare_ionisation_energy_eV": 5.71, "bare_electron_affinity_eV": 3.76}, "fit": "2 cells of BP(110) on 1 of CdSe(110), with [001] along [1-10], in 26.4 Å² and 78 atoms; the film is strained by −4.5% and −4.5% in the plane and +1.7% along its normal", "values": {"valence_offset_eV": 0.53, "conduction_offset_eV": 1.09, "work_of_separation_J_per_m2": 0.65, "shortest_distance_across_A": 2.06, "interface_dipole_eV": 0.06, "alignment": "staggered (type II), with the lower conduction edge in CdSe and the higher valence edge in BP"}, "standard_errors": {}, "definitions": {"valence_offset_eV": "The film's valence edge less the substrate's.", "conduction_offset_eV": "The film's conduction edge less the substrate's.", "work_of_separation_J_per_m2": "The energy to part the interface into two relaxed slabs, with the film still strained.", "shortest_distance_across_A": "The shortest distance between an atom of the substrate and one of the film.", "interface_dipole_eV": "How far joining raises the film's levels against the substrate's, from where a common vacuum level puts them."}, "search": ["the learned potential PET-MAD, with D3's dispersion, relaxed 32 placings, and has a work of separation of 0.79 J/m² for this one", "CdSe ends, before relaxing and in one cell of its face, in CdSe, CdSe at 2.2 Å", "BP ends, before relaxing and in one cell of its face, in BP, BP at 1.6 Å"], "other_endings": [], "bonding": "shortest distance across 2.06 Å (B–Se, the film's atom first); contacts within 1.17 times their covalent radii and 0.7 Å of both atoms' shortest: B–Se 3.8 per nm² at 2.06 Å, B–Cd 3.8 per nm² at 2.35 Å, P–Cd 3.8 per nm² at 2.74 Å", "structure": {"cell_A": [[4.321, 0.0, 0.0], [0.0, 6.111, 0.0], [0.0, 0.0, 60.48]], "symbols": "Cd Se Cd Se Cd Se Cd Se Cd Se Cd Se Cd Se Cd Se Cd Se Cd Se Cd Se B P B P B P B P B P B P B P B P B P B P B P B P B P B P B P B P B P B P B P B P B P B P B P B P B P B P B P B P", "substrate_atoms": 22, "positions_from_the_learned_potential_A": [[0.0, 0.48, 8.49], [2.17, 1.69, 7.76], [2.17, 3.07, 9.98], [0.0, 4.6, 10.15], [0.01, 0.04, 12.31], [2.16, 1.57, 12.22], [2.16, 3.06, 14.42], [0.0, 4.58, 14.42], [0.0, 0.0, 16.58], [2.16, 1.53, 16.58], [2.16, 3.06, 18.74], [0.0, 4.58, 18.74], [0.0, 0.0, 20.9], [2.16, 1.53, 20.9], [2.16, 3.06, 23.06], [0.0, 4.58, 23.06], [0.06, 0.05, 25.18], [2.21, 1.54, 25.22], [2.14, 2.99, 27.45], [0.06, 4.54, 27.26], [3.87, 5.26, 29.69], [3.35, 1.88, 29.49], [4.25, 3.42, 52.19], [3.31, 1.89, 52.72], [2.38, 1.89, 50.91], [1.26, 3.42, 50.86], [0.22, 3.42, 49.23], [3.42, 1.89, 49.25], [2.38, 1.89, 47.61], [1.26, 3.42, 47.61], [0.22, 3.42, 45.99], [3.43, 1.89, 45.99], [2.38, 1.89, 44.36], [1.26, 3.42, 44.36], [0.22, 3.42, 42.73], [3.43, 1.89, 42.73], [2.38, 1.89, 41.1], [1.26, 3.42, 41.1], [0.22, 3.42, 39.48], [3.43, 1.89, 39.47], [2.38, 1.89, 37.85], [1.26, 3.42, 37.85], [0.22, 3.42, 36.22], [3.42, 1.89, 36.21], [2.38, 1.89, 34.57], [1.26, 3.41, 34.6], [0.22, 3.41, 32.97], [3.41, 1.89, 32.91], [2.31, 1.9, 31.24], [1.27, 3.46, 31.36], [4.25, 0.36, 52.19], [3.31, 4.95, 52.72], [2.38, 4.95, 50.91], [1.26, 0.36, 50.86], [0.22, 0.36, 49.23], [3.42, 4.95, 49.25], [2.38, 4.95, 47.61], [1.26, 0.36, 47.61], [0.22, 0.36, 45.99], [3.43, 4.95, 45.99], [2.38, 4.95, 44.36], [1.26, 0.36, 44.36], [0.22, 0.36, 42.73], [3.43, 4.95, 42.73], [2.38, 4.95, 41.1], [1.26, 0.36, 41.1], [0.22, 0.36, 39.48], [3.43, 4.95, 39.47], [2.38, 4.95, 37.85], [1.26, 0.36, 37.85], [0.22, 0.37, 36.22], [3.43, 4.95, 36.23], [2.38, 4.95, 34.61], [1.26, 0.37, 34.6], [0.21, 0.37, 32.98], [3.44, 4.95, 32.99], [2.36, 4.95, 31.44], [1.26, 0.33, 31.37]], "relaxed_positions_A": [[0.0, 0.48, 8.49], [2.17, 1.69, 7.76], [2.17, 3.07, 9.98], [0.0, 4.6, 10.15], [0.01, 0.04, 12.31], [2.16, 1.57, 12.22], [2.16, 3.06, 14.42], [0.0, 4.58, 14.42], [0.0, 0.0, 16.58], [2.16, 1.53, 16.58], [2.16, 3.06, 18.74], [0.0, 4.58, 18.74], [0.0, 0.0, 20.9], [2.16, 1.53, 20.9], [2.16, 3.06, 23.06], [0.0, 4.58, 23.06], [0.09, 0.07, 25.16], [2.25, 1.56, 25.23], [2.3, 3.04, 27.42], [0.2, 4.58, 27.24], [3.83, 5.2, 29.66], [3.35, 1.78, 29.49], [4.21, 3.4, 52.22], [3.26, 1.88, 52.75], [2.33, 1.88, 50.94], [1.22, 3.4, 50.9], [0.18, 3.41, 49.26], [3.38, 1.88, 49.29], [2.34, 1.88, 47.65], [1.22, 3.4, 47.65], [0.17, 3.41, 46.02], [3.38, 1.88, 46.02], [2.34, 1.88, 44.39], [1.22, 3.4, 44.39], [0.17, 3.41, 42.76], [3.38, 1.88, 42.76], [2.34, 1.88, 41.14], [1.22, 3.4, 41.14], [0.17, 3.41, 39.51], [3.38, 1.88, 39.51], [2.34, 1.88, 37.88], [1.22, 3.4, 37.88], [0.18, 3.4, 36.25], [3.38, 1.88, 36.24], [2.34, 1.88, 34.6], [1.22, 3.4, 34.63], [0.19, 3.4, 32.99], [3.37, 1.88, 32.94], [2.29, 1.87, 31.25], [1.23, 3.43, 31.34], [4.21, 0.35, 52.22], [3.26, 4.93, 52.75], [2.33, 4.93, 50.94], [1.22, 0.35, 50.9], [0.18, 0.35, 49.26], [3.38, 4.93, 49.29], [2.34, 4.93, 47.65], [1.22, 0.35, 47.65], [0.17, 0.35, 46.02], [3.38, 4.93, 46.02], [2.34, 4.93, 44.39], [1.22, 0.35, 44.39], [0.17, 0.35, 42.76], [3.38, 4.93, 42.76], [2.34, 4.93, 41.14], [1.22, 0.35, 41.14], [0.17, 0.35, 39.51], [3.38, 4.93, 39.51], [2.34, 4.93, 37.88], [1.22, 0.35, 37.88], [0.18, 0.35, 36.26], [3.39, 4.93, 36.26], [2.33, 4.93, 34.64], [1.22, 0.35, 34.63], [0.18, 0.35, 33.01], [3.41, 4.93, 33.03], [2.33, 4.93, 31.46], [1.23, 0.33, 31.4]], "largest_force_eV_per_A": 0.026}, "notes_on_the_results": {"warnings": ["In the slab of BP, the elements' potentials have shifted from the bulk's by amounts that differ by 0.27 eV, and their mean places its edges.", "Alone, the slab of BP has states deep in its gap, as a face that isn't fully reconstructed does. Its bare levels, the dipole and the work may therefore be far from a real surface's, and so may the line-up where the crystals hardly bond.", "The joined cell has rearranged, moving an atom of Se in CdSe by 1.2 Å, and another search could end elsewhere."]}, "run_times": ["structure search with the learned potential PET-MAD and D3 (78 atoms): 162 s on 16 vCPUs (Intel Xeon).", "r²SCAN+rVV10 potentials and edges of a bulk crystal in our DFT code, 2 runs (2 atoms): 6 s each on 16 vCPUs (Intel Xeon).", "HSE06 band edges of a bulk crystal in our DFT code, 2 runs (2 atoms): 7 to 11 s each on 16 vCPUs (Intel Xeon).", "r²SCAN+rVV10 relaxation of a slab in our DFT code, 3 runs (22 to 78 atoms): 28 to 146 s each on 16 vCPUs (AMD EPYC).", "r²SCAN+rVV10 single point of a slab in our DFT code, 3 runs (22 to 78 atoms): 16 to 69 s each on 16 vCPUs (AMD EPYC)."]}